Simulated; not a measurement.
{"what": "One Xe atom of 25 eV hits Si(100)-(2×1), with one H on each dimer atom, along the normal, as an ion from a plasma would", "aimed_at": "point 1 of an evenly scattered sequence", "series": "Other records change one of the energy, the projectile, the angle, the aim and the surface.", "method": "Born–Oppenheimer dynamics on r²SCAN forces from plane-wave PAW DFT in VASP, at a cutoff of 400 eV, with the PAW files Si_GW, H_GW and Xe_GW, the Γ point, Gaussian smearing of 0.08 eV and no dipole correction. Our script moved the atoms by velocity Verlet, with a varying time step. The slab was relaxed in r²SCAN, to forces of 0.04 eV/Å, and starts at rest, with no thermal or zero-point motion. The Xe arrives as a neutral atom with 25 eV far from the surface, and stands for an ion that has been neutralised on its way in. The atoms at the slab's back are on weak springs, with friction and a mass of at least 16 daltons, so that they take up the shock as a deep solid would. Atoms over 6.1 Å to the side of the first contact have a weaker friction, which takes up what would have spread sideways, unless the projectile has touched them or they're off their sites. Spin-polarised states are tried as atoms come loose. They're also tried every 70 steps while a bond is broken. If a trial's state is lower, and the atom or group that gains the moment is loose, that gets the difference back as motion, having been pulled back by too high a state. Otherwise the difference is lost. Whatever comes clear of the slab is taken out of the cell, and its energy is corrected for the rest of its way by calculating it and the slab apart. The run ends 60 fs after the last atom had 1 eV or was on its way out, or at a limit of time or steps. It goes on for up to 510 fs after the hardest collision while a halogen, or a projectile heavier than He, is driven in and most of the energy is potential, since it may then rebound. If a bond has changed, an atom other than H is over 2 Å from its place, or the slab has gained or lost an atom, it's then relaxed with its back held, which is a sudden quench.", "surface": "The slab was cut from the bulk crystal, with 7 atomic layers and an H-capped back. The lowest 2 layers and their H are held. This is the flat monohydride, whereas a wafer that was last cleaned in HF is rougher and richer in H. For this impact it was repeated sideways, to 2 times the area and thickened by 2.7 Å of its crystal. The cell is Si₁₄₄H₄₈, over 236 Å², and 13.1 Å thick. Here only 64 atoms count as its back, and the rest are free.", "known_errors": "This is one trajectory, and no yield or mean. The first collision changes smoothly with the aim and the energy, but what leaves and what damage stays can change wholly with a shift of a few tenths of an Å, as a real surface's vibrations would bring. The surface is undamaged, where one under a plasma is soon disordered. The electrons stay in their ground state, so an ion's neutralisation energy and any heating of the electrons are left out. Along the part of its path that lies no more than 1 Å outside the slab, Lindhard and Scharff's formula puts the projectile's loss to them at 1.5 eV (6% of its energy), which is only a rough guide for so slow an atom. The usual cells' sizes and frictions were tested with the learned potential NEP89 and a ZBL repulsion, on 780 impacts of Ar at 25 to 75 eV on 13 surfaces, against cells of about 800 to 1,500 atoms, which for the amorphous ones were wider but no deeper. The projectile's fate was the same in 97%, and the energy that it kept differed by a mean 0.4% of the impact's. Where either cell lost an atom off its top, both lost as many in about 70%. The counts of broken bonds differed by 28% of their mean. This sort of impact hasn't been checked against measurements.", "depths": "Depths count down from the host's top, which is the highest atom of its own elements in the slab at rest, outside any loose molecule, and are negative above that. Bonds are judged by distance.", "first_atoms_near_the_line_of_flight_in_r²SCAN": [{"atom": "Si", "depth_Å": 1.22, "off_the_line_by_Å": 1.92, "bonded_to": "4 Si", "its_shortest_bond_Å": 2.35}, {"atom": "Si", "depth_Å": 2.45, "off_the_line_by_Å": 0.14, "bonded_to": "4 Si", "its_shortest_bond_Å": 2.38}, {"atom": "Si", "depth_Å": 3.84, "off_the_line_by_Å": 1.84, "bonded_to": "4 Si", "its_shortest_bond_Å": 2.37}, {"atom": "Si", "depth_Å": 6.65, "off_the_line_by_Å": 1.81, "bonded_to": "4 Si", "its_shortest_bond_Å": 2.34}], "outcome_in_r²SCAN": "The Xe is still trapped at the end, and once relaxed lies 2.7 Å beneath the host's top, 2.65 Å from the nearest Si. Nothing leaves within 574 fs. Once relaxed, atoms of the slab that have moved by over 1 Å: 3 Si (the deepest began 2.4 Å beneath the host's top). The furthest move is 4.57 Å. Bonds between its remaining atoms that are broken: 5 Si–Si. New ones: 6 Si–Si (2.31 to 2.52 Å).", "the_trajectory_in_r²SCAN": {"fs": 574, "steps": 262, "the_projectile's_greatest_depth_Å": 3.92, "its_closest_approaches_Å": {"H": 2.89, "Si": 2.12}, "falls_to_a_lower_electronic_state": ["0.13 eV at 310 fs"], "greatest_kinetic_energy_of_one_of_the_slab's_atoms_eV": {"Si": {"in_the_trajectory": 5.6, "from_a_head-on_collision_of_two_free_atoms": 14.52}, "H": {"in_the_trajectory": 0.04, "from_a_head-on_collision_of_two_free_atoms": 0.76}}, "where_the_energy_is_at_the_end_eV": {"the_motion_of_all_that_left": 0.0, "the_motion_of_all_that_stayed": 2.98, "potential_energy": 14.32, "taken_up_by_friction": 7.61, "lost_in_changes_of_electronic_state": 0.13, "lost_by_the_total's_error": -0.05}, "some_steps": {"columns": ["fs", "the projectile's depth, Å", "its kinetic energy, eV", "its nearest atom, Å", "the slab's kinetic energy, eV", "the potential energy, eV"], "rows": [[1.3, -3.42, 25.02, "H 3.38", 0.0, -0.02], [11.6, -2.8, 24.96, "H 3.07", 0.0, 0.03], [22.3, -2.15, 24.76, "H 2.90", 0.02, 0.2], [33.1, -1.5, 24.31, "H 2.92", 0.03, 0.63], [44.1, -0.85, 23.06, "Si 2.83", 0.07, 1.85], [55.1, -0.23, 19.81, "Si 2.48", 0.38, 4.78], [63.9, 0.22, 15.38, "Si 2.35", 1.41, 8.19], [68.3, 0.42, 13.17, "Si 2.23", 2.39, 9.42], [162.4, 2.97, 3.08, "Si 3.21", 3.89, 17.66], [279.0, 3.69, 0.44, "Si 2.77", 6.32, 15.72], [404.4, 3.03, 0.06, "Si 3.10", 4.48, 15.21], [571.6, 2.24, 0.25, "Si 3.11", 2.78, 14.3]]}}, "the_hardest_collision": {"about": "The step with the greatest force on the projectile, before anything had left. Its potential energy counts from the slab at rest and the projectile far away, and is a single point in each method on r²SCAN's structures. ", "fs": 63.9, "depth_Å": 0.22, "nearest_atom": "Si", "distance_Å": 2.35, "r²SCAN_force_eV_per_Å": 11.5, "the_projectile's_kinetic_energy_eV": 15.38, "potential_energy_eV": {"r²SCAN": 8.2, "r²SCAN+rVV10": 7.9, "PBEsol": 7.17, "RPBE": 8.63}, "the_methods'_spread": "1.46 eV, which is 6% of the impact's energy"}, "afterwards": {"about": "The slab was relaxed in r²SCAN to forces of 0.05 eV/Å, which can leave a few tenths of an eV of strain. The lasting energy is that of this slab over the untouched slab's and the free projectile's. The other methods' are single points on r²SCAN's structures. One k-point couples the damage to its periodic images, so each method's value includes +0.62 eV, by which a shifted 2×2 mesh changes r²SCAN's on the same structures.", "lasting_energy_eV (negative is downhill)": {"r²SCAN": 12.43, "r²SCAN+rVV10": 12.12, "PBEsol": 10.65, "RPBE": 11.7}, "methods_on_its_sign": "they agree", "starting_places_with_no_like_atom_within_1_Å": "3 Si", "the_projectile's_place": "0.11 0.23 -2.65", "the_furthest_moves_of_over_1_Å": ["Si from -0.14 0.02 -2.45 to -1.75 -1.63 -6.40", "Si from -1.58 1.45 -1.21 to -0.98 0.75 0.55", "Si from 1.30 -1.42 -1.22 to 0.66 -0.87 0.51"]}, "starting_structure": {"about": "36 atoms at and beneath the first contact, relaxed in r²SCAN. All places are in Cartesian Å, with x and y from the aim, and z from the host's top. The line of flight crosses x = y = 0 at z = 3.39.", "cell": [[10.872, 10.872, 0.0], [-10.872, 10.872, 0.0], [0.0, 0.0, 27.1]], "r²SCAN_gap_on_these_k-points_eV": 1.33, "atoms": ["H 2.71 -0.12 1.39", "H -0.01 -2.83 1.39", "H -0.27 2.87 1.40", "H -2.99 0.15 1.40", "Si -0.65 3.24 0.00", "Si -3.37 0.52 0.00", "Si 4.79 -2.19 0.00", "Si 2.07 -4.91 0.00", "Si 3.08 -0.49 -0.01", "Si 0.37 -3.21 -0.01", "Si -2.35 4.94 -0.01", "Si -5.07 2.23 -0.01", "Si -1.58 1.45 -1.21", "Si 1.14 4.17 -1.21", "Si -4.29 -1.27 -1.21", "Si 3.86 -3.98 -1.21", "Si 1.30 -1.42 -1.22", "Si 4.01 1.30 -1.22", "Si -1.42 -4.14 -1.22", "Si -0.14 0.02 -2.45", "Si 2.58 2.73 -2.45", "Si -2.86 -2.70 -2.45", "Si 2.58 -2.71 -2.71", "Si -2.85 2.73 -2.71", "Si 5.30 0.01 -2.71", "Si -0.14 -5.43 -2.71", "Si 1.22 1.37 -3.84", "Si -1.50 -1.35 -3.84", "Si 3.94 -1.35 -4.03", "Si 1.22 -4.07 -4.03", "Si -1.49 4.09 -4.03", "Si -4.21 1.37 -4.03", "Si 2.55 0.04 -5.29", "Si -0.16 -2.68 -5.29", "Si -0.11 2.70 -5.30", "Si -2.82 -0.02 -5.30"]}, "run_times": ["r²SCAN relaxation in VASP (192 atoms): 1,666 s on 32 vCPUs (AMD EPYC).", "single points of a free atom or molecule in VASP, in several spin states (r²SCAN) (1 atoms): 139 s on 16 vCPUs (AMD EPYC).", "a leg of a r²SCAN trajectory in VASP, 5 runs (193 atoms): 2,501 to 7,446 s each on 32 vCPUs (AMD EPYC).", "single points in VASP (r²SCAN, r²SCAN+rVV10, PBEsol, RPBE), 3 runs (192 to 193 atoms): 317 to 542 s each on 32 vCPUs (AMD EPYC).", "single points of a free atom or molecule in VASP, in several spin states (r²SCAN, r²SCAN+rVV10, PBEsol, RPBE) (1 atoms): 111 s on 16 vCPUs (AMD EPYC).", "r²SCAN relaxation in VASP, after an impact (193 atoms): 3,127 s on 32 vCPUs (AMD EPYC).", "single point in VASP (r²SCAN), 2 runs (192 to 193 atoms): 375 to 576 s each on 32 vCPUs (Intel Xeon).", "r²SCAN single point in VASP, with Bader's charges by critic2 (192 atoms): 299 s on 32 vCPUs (Intel Xeon)."]}